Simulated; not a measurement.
{"property": "local vibrational modes of a defect", "host": "polar orthorhombic HfO₂", "formula": "HfO2", "defect": "C on a site of O paired with Mg on a site of Hf", "symbol": "C_O–Mg_Hf", "charge": "+2", "space_group_of_the_host": "Pca2_1", "series": ["Local modes of C on a site of O paired with another defect, in polar orthorhombic HfO₂", "Local modes of C_O–Mg_Hf in polar orthorhombic HfO₂, by charge", "Local modes of C_O–Mg_Hf(+2) across hosts"], "method": "Every value is calculated by DFT, and not measured, in the plane-wave PAW program VASP 6.6.1, and is in the meta-GGA r²SCAN unless it's under another method's name. The cell has 96 sites, on the lattice of r²SCAN in our DFT code, with one mean-value k-point, a cutoff of 500 eV and the PAW files C_GW_new, Hf_sv_GW, Mg and O_GW_new. Its charge has a uniform background, and its forces no correction for that. Each run began with a rough one in PBEsol, from neutral atoms, whose mismatch in charge can set off a BRMIX warning there. The form and spin that it starts from were the lowest at this charge in HSE06, in a search of many sites, shapes and spins in our DFT code, on an earlier build, in which this charge is stable for some Fermi levels. That leaves out states whose carrier spreads into the host's bands. Such a search misses a lower form in about 4% of cases. r²SCAN relaxed that start, and moved the light atom (C#1) by ±0.02 Å along three axes. The other force constants began as the perfect supercell's in r²SCAN, with guessed springs for new bonds. Those that a local mode needs were then calculated, by further moves along it, until at least 95% of it lay along calculated moves. That analysis is by our own code. To compare methods, the screened hybrid HSE06 and the GGAs PBEsol and RPBE were each set to relax the defect in that cell, and to move it there along the highest of those modes, up to three (only the highest of a degenerate set), allowing for a small change in their shape. All keep that one lattice. Each method's own would change its values. There is no dispersion term, spin–orbit coupling, temperature or zero-point expansion of the lattice.", "lab_check": "For modes of heavier atoms, r²SCAN passed a check against 45 measured lines in semiconductors, with none in an oxide. It found no mode for one. Its harmonic values of the rest were 2.0% off on average and 9% at worst, and its changes between defects in one host were 8% off, with the right sign in 269 of the 270 that were over 3%. HSE06 was about 2% off, and PBEsol and RPBE 3 to 4% too low. Over both H and heavier atoms, 45 isotope shifts were 4.6% off. Most of the measured lines were read in abstracts, reviews and tables, and no mode in a gap of the host's bands was among them.", "known_error": "In 95 defects in oxides, nitrides and other crystals with wide gaps, a cell of about twice this size changed local modes by 0.5% on average and 2.6% at most, but for one that relaxed otherwise. A 2×2×2 k-mesh changed those of about 120 defects by 0.2% on average and 3% at most. Harder PAW files at 950 eV changed 115 defects' modes by 0.5% on average and 7% at most. Moving every atom changed three defects' by at most 0.2%. A mode near a band's edge can count as local in one cell and not in another, and one can be missed if it's weakly localised, above all in a gap, or if it lies mostly on a displaced neighbour. Under 1,000 cm⁻¹ HSE06's values, which come from its forces, are now and then rough. ", "definitions": "A local mode here lies outside the perfect crystal's phonon bands (over 1% above their top, or in a gap and 2.5% clear of them), and has at least 30% of its kinetic energy on the light atoms and their neighbours. The defect's other atoms may have modes of their own, which are given apart, and only where they were calculated and lie over 2% above the bands. The point group is that of the atoms within about 3 Å of the defect, to 0.05 Å. Modes that it makes degenerate are given as one, at their mean, since the cell's shape and its k-points can split them, and can lower the point group too. Wavenumbers are harmonic unless they're called anharmonic, and are for each element's commonest isotope. Whether a mode shows in infrared absorption or Raman scattering isn't calculated. A light atom's force constants and own wavenumbers are with every other atom held, along its three principal axes, and aren't lines of a spectrum. Its quartiles are those of the wavenumbers among which its kinetic energy along that axis is shared once all atoms move. Inside the host's bands these are rough, since they rest mostly on the perfect crystal's force constants, and are no sharp lines. A small v is a vacancy.", "structure_in_r²SCAN": {"shape": "One C lies between the sites, with 2 O at 1.30 to 1.32 Å, 1 Mg at 2.34 Å and 2 Hf at 2.34 to 2.93 Å. One Mg lies 0.60 Å from a 7-fold site of Hf, with 6 O at 1.92 to 2.33 Å and 1 C at 2.34 Å. A 3-fold site of O is empty, 1.45 Å from the C and 2.59 Å from the Mg. Those two atoms are 2.34 Å apart. Of the host's other atoms, these have drawn apart: Hf–O from 2.14 to 2.82 Å.", "point_group": "C1", "atoms_Å": {"C#1": "0.000 0.000 0.000", "O#2": "-1.048 0.041 -0.767", "O#3": "-0.236 0.456 1.218", "Hf#4": "1.939 -1.298 -0.157", "Mg#5": "-0.974 2.119 -0.234", "Hf#6": "-1.182 -1.254 2.368"}, "largest_force_left_eV/Å": 0.008}, "electrons_in_r²SCAN": {"net_spin_μB": 0, "least_gap_within_one_spin_at_the_k_point_eV": 3.33, "energies_of_other_net_spins_above_it_unrelaxed_eV": {"2 μB": 2.6}}, "top_of_the_host's_phonon_bands_in_r²SCAN": "786 cm⁻¹, from the force constants of a perfect cell of 144 sites. Those lack the long-range field of the longest longitudinal optical waves, which may lie higher, or in a gap. Without that field a gap among the optical bands can also close, and a mode in it then isn't listed.", "local_modes": [{"r²SCAN_wavenumber_cm⁻¹": 1312, "degeneracy": 1, "lies": "67% above the host's phonon bands", "motion": "It mainly stretches O#2–C#1.", "shares_of_its_kinetic_energy": {"C#1": 0.61, "O#2": 0.33, "O#3": 0.05}, "moves_for_a_longest_of_1": {"C#1": "0.97 -0.21 0.14", "O#2": "-0.54 0.03 -0.33", "O#3": "-0.11 0.08 0.21"}, "changes_of_bonds_with_those_moves": {"C#1–O#2": 1.5, "C#1–O#3": 0.35, "C#1–Hf#4": -0.92, "C#1–Mg#5": 0.63, "C#1–Hf#6": 0.18}, "isotopes_in_r²SCAN": [{"change": "¹³C in place of ¹²C at C#1", "wavenumber_cm⁻¹": 1281, "shift_cm⁻¹": -31.3}, {"change": "¹⁸O in place of ¹⁶O at O#2", "wavenumber_cm⁻¹": 1289, "shift_cm⁻¹": -23.5}], "by_method_cm⁻¹": {"r²SCAN": 1312, "HSE06": 1378, "PBEsol": 1288, "RPBE": 1278}, "methods'_range_as_%_of_their_mean": 7.6}, {"r²SCAN_wavenumber_cm⁻¹": 1185, "degeneracy": 1, "lies": "51% above the host's phonon bands", "motion": "It mainly stretches O#3–C#1.", "shares_of_its_kinetic_energy": {"C#1": 0.66, "O#3": 0.29, "O#2": 0.04}, "moves_for_a_longest_of_1": {"C#1": "0.05 -0.32 -0.95", "O#2": "0.12 0.02 0.17", "O#3": "-0.14 0.21 0.51"}, "changes_of_bonds_with_those_moves": {"C#1–O#2": -0.71, "C#1–O#3": 1.56, "C#1–Hf#4": -0.28, "C#1–Mg#5": 0.22, "C#1–Hf#6": 0.65}, "isotopes_in_r²SCAN": [{"change": "¹³C in place of ¹²C at C#1", "wavenumber_cm⁻¹": 1155, "shift_cm⁻¹": -30.3}, {"change": "¹⁸O in place of ¹⁶O at O#3", "wavenumber_cm⁻¹": 1166, "shift_cm⁻¹": -19.4}], "by_method_cm⁻¹": {"r²SCAN": 1185, "HSE06": 1255, "PBEsol": 1184, "RPBE": 1157}, "methods'_range_as_%_of_their_mean": 8.2}, {"r²SCAN_wavenumber_cm⁻¹": 804, "degeneracy": 1, "lies": "2% above the host's phonon bands, but so near them that the longest longitudinal optical waves, which the cell lacks, may reach it", "shares_of_its_kinetic_energy": {"O#2": 0.42, "O#3": 0.39, "C#1": 0.15}, "moves_for_a_longest_of_1": {"C#1": "-0.62 0.26 0.14", "O#2": "-0.12 -0.27 -0.96", "O#3": "0.55 0.19 0.78", "Mg#5": "0.01 -0.06 0.01"}, "changes_of_bonds_with_those_moves": {"C#1–O#2": 0.22, "C#1–O#3": 0.35, "C#1–Hf#4": 0.69, "C#1–Mg#5": -0.54, "C#1–Hf#6": -0.26}, "isotopes_in_r²SCAN": [{"change": "¹³C in place of ¹²C at C#1", "wavenumber_cm⁻¹": 799, "shift_cm⁻¹": -5.0}], "by_method_cm⁻¹": {"r²SCAN": 804, "HSE06": 820, "PBEsol": 780, "RPBE": 786}, "methods'_range_as_%_of_their_mean": 4.9}], "light_atoms_in_r²SCAN": [{"atom": "C#1", "neighbours_Å": {"O#2": 1.299, "O#3": 1.322, "Hf#4": 2.339, "Mg#5": 2.343, "Hf#6": 2.929}, "principal_axes": [{"axis": "-0.97 0.25 -0.08", "force_constant_eV/Å²": 51.7, "own_wavenumber_cm⁻¹": 1082, "quartiles_cm⁻¹": [780, 1310, 1310]}, {"axis": "0.01 0.33 0.95", "force_constant_eV/Å²": 42.5, "own_wavenumber_cm⁻¹": 982, "quartiles_cm⁻¹": [340, 1190, 1190]}, {"axis": "0.26 0.91 -0.32", "force_constant_eV/Å²": 12.1, "own_wavenumber_cm⁻¹": 523, "quartiles_cm⁻¹": [460, 550, 580]}]}], "bonds_by_method_Å": {"mean from C#1 to O#2 and O#3": {"r²SCAN": 1.31, "HSE06": 1.3, "PBEsol": 1.315, "RPBE": 1.321}}, "host_crystal": {"primitive_cell_Å": ["0.0000 5.0301 0.0000", "0.0000 0.0000 5.0588", "5.2461 0.0000 0.0000"], "supercell_matrices": {"96 sites": [[0, 0, 2], [1, 2, 0], [-2, 0, 1]]}}, "run_times": ["r²SCAN relaxation, force constants and local modes, in VASP, in the small cell (96 atoms): 5,247 s on 16 vCPUs (AMD EPYC).", "HSE06 relaxation and displacements, in VASP, in the small cell (96 atoms): 8,340 s on 32 vCPUs (Intel Xeon).", "PBEsol relaxation and displacements, in VASP, in the small cell (96 atoms): 1,485 s on 16 vCPUs (AMD EPYC).", "RPBE relaxation and displacements, in VASP, in the small cell (96 atoms): 1,906 s on 16 vCPUs (AMD EPYC).", "r²SCAN single point at another spin, in VASP, in the small cell (96 atoms): 522 s on 32 vCPUs (AMD EPYC)."]}